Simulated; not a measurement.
{"formula": "Ca2Au3Ga", "space_group": "Cm", "property": "orbital make-up of the electronic states", "method": {"name": "r²SCAN, with Löwdin's projections of the states", "program": "our DFT code", "known_error": "In our tests on 61 crystals, our DFT code and VASP agreed within 0.05 eV on a centre and 1 point on a share nine times in ten, but another choice of orbitals often changes a share by 10 to 60% of itself, and typically moves a centre by 0.1 eV, or by 0.3 for an early metal's d and 0.7 for a metal's p."}, "notes": ["Our DFT code projects the states on free atoms' orbitals, made orthogonal by Löwdin's method, and our own script averages over energy, so counts and shares are approximate.", "A shell's centre is the mean energy of the middle 80% of its filled states, over all its element's atoms, and its marks are the means around their 10% and 90% points. Its count includes its share of the bonds, so a formally empty shell has one too.", "Energies are from the Fermi level, and states are counted down to −12 eV, or −17 for Ga 4s and Ga 4p. A shell may have gaps between its marks, so its centre is a mean and needn't be a level. Weight in a distant band can pull a mark far out, and the centre too.", "Densities of states are of both spins, and are converged to about 5%, except beside narrow peaks and in dips. Those at the Fermi level are averaged over about 0.1 eV, so beside a steep edge they take in its tail.", "The rest of the states lies in shells that aren't named, such as most elements' outer s, or in no orbital, as between the atoms. Most metals' empty p shells aren't projected on, so their neighbours' counts and shares take in part of that weight.", "The empty d shell of Ca is projected on for the shares, and not for the counts.", "The d shell of Ca is wide enough to take in part of the neighbours' states, so its weight at the Fermi level can be too high.", "These states are calculated without spin–orbit coupling, which would split Au 5d."], "values": {"filled_shells": {"Au 5d": {"electrons_per_atom": 9.8, "centre_eV": -4.72, "lower_mark_eV": -5.8, "upper_mark_eV": -3.4}, "Ga 4s": {"electrons_per_atom": 1.6, "centre_eV": -6.42, "lower_mark_eV": -8.5, "upper_mark_eV": -1.6}, "Ga 4p": {"electrons_per_atom": 2.9, "centre_eV": -2.72, "lower_mark_eV": -5.9, "upper_mark_eV": -0.2}}, "states_at_the_fermi_level_per_eV_per_atom": 0.52, "mean_states_per_eV_per_atom_in_ranges_from_the_fermi_level": {"−1.5 to 0 eV": 0.34, "−0.3 to 0 eV": 0.53, "0 to 0.3 eV": 0.47, "0 to 1.5 eV": 0.42}, "shares_at_the_fermi_level_percent": {"Ga 4p": 36, "Ca 3d": 25, "Au 5d": 8, "Ga 4s": 2, "the rest": 29}, "states_at_the_fermi_level_per_eV_per_atom_of_its_element": {"Ca 3d": 0.38, "Au 5d": 0.083, "Ga 4s": 0.056, "Ga 4p": 1.13}}, "structure": {"cell": {"a": 10.627, "b": 4.567, "c": 7.194, "beta": 131.55}, "sites": [["Ca", "2a", 0, 0, 0], ["Ca", "2a", 0.0962, 0, 0.6052], ["Au", "2a", 0.3694, 0, 0.5753], ["Au", "2a", 0.411, 0, 0.1948], ["Au", "2a", 0.7079, 0, 0.0166], ["Ga", "2a", 0.7224, 0, 0.4043]], "relaxed_in": "r²SCAN", "starting_structure": "a guess, made by putting other elements into another crystal's structure, and relaxing or resizing it with learned potentials"}, "ground_state": {"method": "r²SCAN", "program": "our DFT code", "energy_above_hull_meV_per_atom": 2, "magnetic_order": "none"}, "notes_on_the_results": {"notes": ["Within 1.5 eV of the Fermi level the density of states, per eV and atom and averaged over about 0.1 eV, is highest (0.55) at −0.10 eV. Within 1.5 eV of the Fermi level it is lowest (0.21) at −1.25 eV.", "The remaining notes are on the crystal's structure and ground state.", "An estimate puts this formula's other structure higher. It rests on a stored DFT result in VASP's r²SCAN, shifted by a fit to the scale of our DFT code's r²SCAN. Only the shift depends on a structure that a learned potential relaxed."]}, "run_times": {"this_property": ["Our DFT code, r²SCAN single point with density of states, 2 runs (6 atoms, 9×9×9 k-mesh, 17×17×17 k-mesh for the density of states): 69 to 82 s each on 16 vCPUs (AMD EPYC).", "Of these, the runs added for the analysis of the shells (methods run: r²SCAN) used 18 vCPU-minutes.", "Of these, the runs added for the analysis of the Fermi level (methods run: r²SCAN) used 22 vCPU-minutes.", "A calculation may also rest on runs that weren't added for it."]}}